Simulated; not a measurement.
{"series": "Competing phases: perovskite SrZrO₃ with 4 M for Sr in 8 formula units, with its cations in a quasi-random order, stress-free", "what_changes": "M", "about": "These values are gathered from the members' own records, and the series may have further members that aren't given here. A pair of members is compared in the methods that have both. The methods disagree on it if two put it in opposite orders, each by more than any stated margin, and it's otherwise too close to tell if one is within that margin. Signs are counted likewise. A percentage is null where the mean size is within the margin. Agreement between methods doesn't show that they're right.", "quantities": [{"quantity": "its energy over the compounds into which it could split, in meV per formula unit", "methods_and_checks": ["DFT in VASP at 0 K, in small ordered cells, from structures that the learned potential PET-MAD proposed. Each functional has its own relaxations, but for HSE06, which is on the r²SCAN+rVV10 structures. For such cells it has no check against measurements. A doped cell is one arrangement in one shape of cell, either of which can decide the sign of a change."], "members": [{"member": "Ba", "note": "As the cell repeats, its added Ba atoms form an endless network of sites under 4 Å apart.", "r²SCAN+rVV10": 61.6, "PBEsol": 51.8, "LDA": 57.5, "HSE06": 55.6}, {"member": "Ca", "note": "As the cell repeats, its added Ca atoms form an endless network of sites under 4 Å apart. ", "r²SCAN+rVV10": 55.7, "PBEsol": 48.3, "LDA": 51.9, "HSE06": 51.0}], "agreement": {"margin": 1.5, "all methods": {"on_each_member's_sign": {"agree": 2, "disagree": 0}, "on_each_pair's_order": {"agree": 1, "disagree": 0}}, "PBEsol against r²SCAN+rVV10": {"on_each_member's_sign": {"agree": 2, "disagree": 0}, "on_each_pair's_order": {"agree": 1, "disagree": 0}, "mean_difference": -8.6, "mean_absolute_difference_as_percent_of_the_mean_size": 14.7, "mean_absolute_difference_in_changes_between_members_as_percent_of_their_mean_size": 40.7}, "LDA against r²SCAN+rVV10": {"on_each_member's_sign": {"agree": 2, "disagree": 0}, "on_each_pair's_order": {"agree": 1, "disagree": 0}, "mean_difference": -3.95, "mean_absolute_difference_as_percent_of_the_mean_size": 6.7, "mean_absolute_difference_in_changes_between_members_as_percent_of_their_mean_size": 5.1}, "HSE06 against r²SCAN+rVV10": {"on_each_member's_sign": {"agree": 2, "disagree": 0}, "on_each_pair's_order": {"agree": 1, "disagree": 0}, "mean_difference": -5.35, "mean_absolute_difference_as_percent_of_the_mean_size": 9.1, "mean_absolute_difference_in_changes_between_members_as_percent_of_their_mean_size": 22.0}}}]}